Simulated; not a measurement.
{"series": "Pairs of Te on a site of As with a defect on a site of Ga in zinc-blende GaAs, at the charge 0", "what_changes": "the partner", "about": "These values are gathered from the members' own records, and the series may have further members that aren't given here. A pair of members is compared in the methods that have both. The methods disagree on it if two put it in opposite orders, each by more than any stated margin, and it's otherwise too close to tell if one is within that margin. Signs are counted likewise. A percentage is null where the mean size is within the margin. Agreement between methods doesn't show that they're right.", "quantities": [{"quantity": "the relaxation volume, in Å³", "methods_and_checks": ["Plane-wave PAW DFT, from supercells' stresses, with each method on its own lattice. Against measurements, and as a share of their mean size, HSE06 missed the volumes of 12 dopants in Si, Ge, GaAs and diamond by 20% on average, the pressure shifts of 16 levels in Si, Ge, GaAs and InP by 19%, and the traceless dipoles of 6 defects in Si and diamond by 26%, with every clear sign right. Most of those levels' shifts are largely the band's own. No other host was checked, and so no oxide or nitride."], "members": [{"member": "As on a site of Ga", "HSE06": 18.2, "DD-r²SCAN": 19.0, "r²SCAN": 19.5}, {"member": "Be on a site of Ga", "HSE06": -1.1, "DD-r²SCAN": -0.1, "r²SCAN": -0.1}, {"member": "Cu on a site of Ga", "HSE06": 7.0, "DD-r²SCAN": 6.8, "r²SCAN": 6.5}, {"member": "Mg on a site of Ga", "HSE06": 18.6, "DD-r²SCAN": 18.9, "r²SCAN": 19.1}, {"member": "Zn on a site of Ga", "HSE06": 11.4, "DD-r²SCAN": 11.2, "r²SCAN": 11.1}, {"member": "a vacancy of Ga", "HSE06": -1.6, "DD-r²SCAN": -2.0, "r²SCAN": -3.3}], "agreement": {"margin": 0.7, "all methods": {"on_each_member's_sign": {"agree": 5, "disagree": 0, "too_close_to_tell": 1}, "on_each_pair's_order": {"agree": 13, "disagree": 0, "too_close_to_tell": 2}}, "DD-r²SCAN against HSE06": {"on_each_member's_sign": {"agree": 5, "disagree": 0, "too_close_to_tell": 1}, "on_each_pair's_order": {"agree": 13, "disagree": 0, "too_close_to_tell": 2}, "mean_difference": 0.217, "mean_absolute_difference_as_percent_of_the_mean_size": 5.0, "mean_absolute_difference_in_changes_between_members_as_percent_of_their_mean_size": 6.4}, "r²SCAN against HSE06": {"on_each_member's_sign": {"agree": 5, "disagree": 0, "too_close_to_tell": 1}, "on_each_pair's_order": {"agree": 13, "disagree": 0, "too_close_to_tell": 2}, "mean_difference": 0.05, "mean_absolute_difference_as_percent_of_the_mean_size": 9.2, "mean_absolute_difference_in_changes_between_members_as_percent_of_their_mean_size": 12.4}}}]}